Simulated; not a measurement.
{"material": "Pnma SrCaGe(100) on P2/c ZnWO₄(010)", "family": "junctions of semiconductors and insulators", "design": {"substrate": "ZnWO4", "film": "SrCaGe", "fit": 1}, "method": "One abrupt interface between two stoichiometric slabs in vacuum, at 0 K, with the film strained to the substrate. Indices are on the axes of each space group's standard setting. Each crystal was relaxed beforehand in r²SCAN+rVV10 in VASP. The learned potential PET-MAD ranked its faces and endings, and with D3 chose the arrangement, and but for magnetic metals and some other magnets set the film's thinning and inner displacements and each slab's far face, which DFT holds as they are. r²SCAN+rVV10 in our DFT code (PAW, 480 eV, dipole correction) relaxed up to 6 Å on each side of the interface, and the same atoms of each slab alone, for up to three pairs of endings. The values are those of the pair with the highest work of separation less the cost of its two cuts, which is the potential's less what the bare slabs gain in DFT. Band edges are those of the unstrained bulk crystals in HSE06, plus any spin–orbit shift from r²SCAN in VASP, lined up by the atoms' potentials in each slab's middle, and followed to the interface along any field there.", "check_against_measurements": {"summary": "The valence offsets were compared with published measurements on 103 pairs, whatever face was measured, and the conduction offsets on 40, many of them derived from measured gaps. They were 0.91 and 0.93 eV off (root mean square). Half of the valence offsets were within 0.38 eV, but 19 missed by over 1 eV, and the worst by 3.9 eV. Sorted afterwards, those with a face that is said to be made neutral by a partly filled plane, or with a warning of a field, did no better than predicting no change, and those with a gap of over 6 eV were about 1.2 eV off. The work and the dipole are unchecked. About a fifth of the library was added after this comparison: most of its magnets, ordered alloys and semimetals, every crystal of over 24 atoms, and those with Pr, Nd or a noble gas.", "properties": {"valence offset": {"bar": "missed, with a mean error in a change of 0.92 eV, against a bar of 0.35 and 1.76 for predicting no change", "least_change_taken_as_resolved": "0.95 eV"}, "conduction offset": {"bar": "missed, with a mean error in a change of 0.70 eV, against a bar of 0.35 and 1.42 for predicting no change", "least_change_taken_as_resolved": "0.95 eV"}}}, "warnings": ["Nothing tests how far the two crystals would react in time, or whether this interface could be grown. Other faces, endings or oxygen contents can give very different values."], "substrate": {"formula": "ZnWO4", "space_group": "P2/c", "lattice_lengths_A": [4.661, 5.689, 4.908], "face": "(010)", "cells_in_the_ending": 1, "outer_planes_before_relaxing": "O₂, Zn at 0.3 Å, W at 1.1 Å, O₂ at 1.6 Å", "on_the_relaxed_bare_face": "each element's outermost atom lies at a depth of 0.0 Å for O, 0.5 Å for Zn and 1.1 Å for W", "hse06_gap_eV": 4.35, "r2scan_rvv10_gap_without_spin_orbit_coupling_eV": 3.26, "spin_orbit_coupling_included": true, "bare_ionisation_energy_eV": 8.18, "bare_electron_affinity_eV": 3.83}, "film": {"formula": "SrCaGe", "space_group": "Pnma", "lattice_lengths_A": [8.089, 4.923, 9.116], "face": "(100)", "cells_in_the_ending": 1, "outer_planes_before_relaxing": "Sr, Ca at 1.0 Å, Ge₂ at 1.8 Å, Ca at 2.7 Å", "on_the_relaxed_bare_face": "each element's outermost atom lies at a depth of 0.0 Å for Sr, 0.6 Å for Ca and 1.3 Å for Ge", "note": "The lattice lengths are the unstrained crystal's, and the bare levels the strained film's.", "hse06_gap_eV": 0.86, "r2scan_rvv10_gap_without_spin_orbit_coupling_eV": 0.73, "spin_orbit_coupling_included": true, "bare_ionisation_energy_eV": 2.53, "bare_electron_affinity_eV": 1.68}, "fit": "1 cell of SrCaGe(100) on 2 of ZnWO₄(010), with [010] along [001], in 45.8 Å² and 132 atoms; the film is strained by +2.3% and −0.4% in the plane and −0.5% along its normal", "values": {"valence_offset_eV": 3.84, "conduction_offset_eV": 0.34, "work_of_separation_J_per_m2": 1.12, "shortest_distance_across_A": 2.32, "interface_dipole_eV": -1.81, "alignment": "staggered (type II), with the lower conduction edge in ZnWO₄ and the higher valence edge in SrCaGe"}, "standard_errors": {}, "definitions": {"valence_offset_eV": "The film's valence edge less the substrate's.", "conduction_offset_eV": "The film's conduction edge less the substrate's.", "work_of_separation_J_per_m2": "The energy to part the interface into two relaxed slabs, with the film still strained.", "shortest_distance_across_A": "The shortest distance between an atom of the substrate and one of the film.", "interface_dipole_eV": "How far joining raises the film's levels against the substrate's, from where a common vacuum level puts them."}, "search": ["the learned potential PET-MAD, with D3's dispersion, relaxed 32 placings, and has a work of separation of 1.24 J/m² for this one", "ZnWO₄ ends, before relaxing and in one cell of its face, in O₂, Zn at 0.3 Å, W at 1.1 Å, O₂ at 1.6 Å", "SrCaGe ends, before relaxing and in one cell of its face, in Sr, Ca at 1.0 Å, Ge₂ at 1.8 Å, Ca at 2.7 Å"], "other_endings": [], "bonding": "shortest distance across 2.32 Å (Ca–O, the film's atom first); contacts within 1.17 times their covalent radii and 0.7 Å of both atoms' shortest: Ca–O 4.4 per nm² at 2.32–2.53 Å, Sr–O 4.4 per nm² at 2.40–2.58 Å, Ge–Zn 2.2 per nm² at 2.54 Å", "structure": {"cell_A": [[0.041, 4.908, 0.0], [-9.322, 0.0, 0.0], [0.0, 0.0, 60.48]], "symbols": "O O Zn W O O O O W Zn O O O O Zn W O O O O W Zn O O O O Zn W O O O O W Zn O O O O Zn W O O O O W Zn O O O O Zn W O O O O W Zn O O O O Zn W O O O O W Zn O O O O Zn W O O O O W Zn O O O O Zn W O O O O W Zn O O Sr Ca Ge Ge Ca Sr Sr Ca Ge Ge Ca Sr Sr Ca Ge Ge Ca Sr Sr Ca Ge Ge Ca Sr Sr Ca Ge Ge Ca Sr Sr Ca Ge Ge Ca Sr", "substrate_atoms": 96, "positions_from_the_learned_potential_A": [[-3.43, 4.59, 6.99], [-1.18, 2.78, 6.98], [-4.66, 1.24, 7.52], [-2.31, 3.69, 8.03], [-3.35, 2.19, 8.56], [-1.3, 0.28, 8.56], [-1.3, 2.75, 9.74], [-3.31, 4.62, 9.73], [-2.32, 1.23, 10.21], [0.03, 3.68, 10.95], [-1.13, 0.47, 11.3], [-3.51, 1.98, 11.3], [-3.49, 4.43, 12.68], [-1.11, 2.93, 12.68], [-4.65, 1.23, 13.0], [-2.3, 3.68, 13.79], [-3.33, 2.14, 14.23], [-1.31, 0.32, 14.23], [-1.29, 2.77, 15.43], [-3.31, 4.59, 15.43], [-2.32, 1.23, 15.87], [0.03, 3.68, 16.66], [-1.13, 0.48, 16.98], [-3.51, 1.98, 16.98], [-3.49, 4.43, 18.37], [-1.11, 2.93, 18.37], [-4.65, 1.23, 18.69], [-2.3, 3.68, 19.48], [-3.33, 2.14, 19.92], [-1.31, 0.32, 19.92], [-1.29, 2.77, 21.12], [-3.31, 4.59, 21.12], [-2.32, 1.23, 21.56], [0.03, 3.68, 22.35], [-1.13, 0.48, 22.67], [-3.51, 1.98, 22.67], [-3.49, 4.46, 24.07], [-1.1, 2.97, 24.07], [-4.66, 1.22, 24.32], [-2.25, 3.78, 25.15], [-3.35, 2.24, 25.6], [-1.32, 0.44, 25.55], [-1.26, 2.91, 26.83], [-3.33, 4.73, 26.78], [-2.34, 1.4, 27.14], [0.03, 3.74, 28.47], [-1.21, 0.56, 28.27], [-3.4, 2.2, 28.39], [-8.09, 4.59, 6.99], [-5.84, 2.78, 6.98], [0.0, 1.24, 7.52], [-6.97, 3.69, 8.03], [-8.01, 2.19, 8.56], [-5.96, 0.28, 8.56], [-5.96, 2.75, 9.74], [-7.97, 4.62, 9.73], [-6.98, 1.23, 10.21], [-4.63, 3.68, 10.95], [-5.79, 0.47, 11.3], [-8.18, 1.98, 11.3], [-8.15, 4.43, 12.68], [-5.77, 2.93, 12.68], [0.01, 1.23, 13.0], [-6.96, 3.68, 13.79], [-7.99, 2.14, 14.23], [-5.97, 0.32, 14.23], [-5.95, 2.77, 15.43], [-7.97, 4.59, 15.43], [-6.98, 1.23, 15.87], [-4.63, 3.68, 16.66], [-5.79, 0.48, 16.98], [-8.17, 1.98, 16.98], [-8.15, 4.43, 18.37], [-5.77, 2.93, 18.37], [0.01, 1.23, 18.69], [-6.96, 3.68, 19.48], [-7.99, 2.14, 19.92], [-5.97, 0.32, 19.92], [-5.95, 2.77, 21.12], [-7.97, 4.59, 21.12], [-6.98, 1.23, 21.56], [-4.63, 3.68, 22.35], [-5.79, 0.48, 22.67], [-8.17, 1.98, 22.67], [-8.16, 4.39, 24.12], [-5.81, 2.88, 24.11], [-9.29, 1.24, 24.27], [-7.01, 3.59, 25.22], [-8.0, 2.03, 25.65], [-5.98, 0.21, 25.68], [-5.96, 2.64, 26.85], [-8.02, 4.48, 26.93], [-6.99, 1.09, 27.26], [-4.63, 3.71, 27.73], [-5.89, 0.27, 28.48], [-8.06, 1.89, 28.47], [-5.29, 3.71, 53.5], [-9.1, 3.71, 52.84], [-7.15, 1.26, 52.27], [-2.53, 3.7, 51.69], [-4.09, 1.25, 51.11], [-0.58, 1.26, 50.15], [-6.51, 3.71, 49.76], [-2.87, 3.71, 48.69], [-4.58, 1.27, 48.06], [-9.22, 3.72, 47.82], [-7.57, 1.27, 47.12], [-1.91, 1.25, 46.1], [-5.23, 3.73, 45.75], [-8.89, 3.71, 44.74], [-7.23, 1.25, 44.03], [-2.56, 3.71, 43.8], [-4.25, 1.25, 43.09], [-0.59, 1.27, 42.08], [-6.55, 3.7, 41.73], [-2.88, 3.72, 40.71], [-4.58, 1.27, 40.01], [-9.22, 3.72, 39.77], [-7.57, 1.27, 39.07], [-1.91, 1.25, 38.05], [-5.23, 3.73, 37.71], [-8.89, 3.71, 36.69], [-7.23, 1.25, 35.99], [-2.56, 3.71, 35.75], [-4.27, 1.26, 35.14], [-0.57, 1.26, 33.92], [-6.63, 3.68, 33.49], [-3.12, 3.74, 32.73], [-4.7, 1.28, 32.28], [0.0, 3.74, 31.35], [-7.2, 1.12, 30.46], [-2.01, 1.34, 30.36]], "relaxed_positions_A": [[-3.43, 4.59, 6.99], [-1.18, 2.78, 6.98], [-4.66, 1.24, 7.52], [-2.31, 3.69, 8.03], [-3.35, 2.19, 8.56], [-1.3, 0.28, 8.56], [-1.3, 2.75, 9.74], [-3.31, 4.62, 9.73], [-2.32, 1.23, 10.21], [0.03, 3.68, 10.95], [-1.13, 0.47, 11.3], [-3.51, 1.98, 11.3], [-3.49, 4.43, 12.68], [-1.11, 2.93, 12.68], [-4.65, 1.23, 13.0], [-2.3, 3.68, 13.79], [-3.33, 2.14, 14.23], [-1.31, 0.32, 14.23], [-1.29, 2.77, 15.43], [-3.31, 4.59, 15.43], [-2.32, 1.23, 15.87], [0.03, 3.68, 16.66], [-1.13, 0.48, 16.98], [-3.51, 1.98, 16.98], [-3.49, 4.43, 18.37], [-1.11, 2.93, 18.37], [-4.65, 1.23, 18.69], [-2.3, 3.68, 19.48], [-3.33, 2.14, 19.92], [-1.31, 0.32, 19.92], [-1.29, 2.77, 21.12], [-3.31, 4.59, 21.12], [-2.32, 1.23, 21.56], [0.03, 3.68, 22.35], [-1.13, 0.48, 22.67], [-3.51, 1.98, 22.67], [-3.53, 4.43, 24.02], [-1.12, 2.94, 24.01], [-4.69, 1.19, 24.39], [-2.29, 3.71, 25.12], [-3.4, 2.19, 25.56], [-1.35, 0.37, 25.52], [-1.3, 2.8, 26.7], [-3.33, 4.67, 26.74], [-2.31, 1.32, 27.14], [0.29, 3.94, 28.87], [-1.2, 0.51, 28.28], [-3.38, 2.16, 28.35], [-8.09, 4.59, 6.99], [-5.84, 2.78, 6.98], [0.0, 1.24, 7.52], [-6.97, 3.69, 8.03], [-8.01, 2.19, 8.56], [-5.96, 0.28, 8.56], [-5.96, 2.75, 9.74], [-7.97, 4.62, 9.73], [-6.98, 1.23, 10.21], [-4.63, 3.68, 10.95], [-5.79, 0.47, 11.3], [-8.18, 1.98, 11.3], [-8.15, 4.43, 12.68], [-5.77, 2.93, 12.68], [0.01, 1.23, 13.0], [-6.96, 3.68, 13.79], [-7.99, 2.14, 14.23], [-5.97, 0.32, 14.23], [-5.95, 2.77, 15.43], [-7.97, 4.59, 15.43], [-6.98, 1.23, 15.87], [-4.63, 3.68, 16.66], [-5.79, 0.48, 16.98], [-8.17, 1.98, 16.98], [-8.15, 4.43, 18.37], [-5.77, 2.93, 18.37], [0.01, 1.23, 18.69], [-6.96, 3.68, 19.48], [-7.99, 2.14, 19.92], [-5.97, 0.32, 19.92], [-5.95, 2.77, 21.12], [-7.97, 4.59, 21.12], [-6.98, 1.23, 21.56], [-4.63, 3.68, 22.35], [-5.79, 0.48, 22.67], [-8.17, 1.98, 22.67], [-8.17, 4.4, 24.14], [-5.84, 2.88, 24.1], [-9.3, 1.24, 24.35], [-7.0, 3.61, 25.24], [-8.01, 2.05, 25.69], [-5.99, 0.22, 25.68], [-5.96, 2.68, 26.86], [-8.02, 4.52, 26.98], [-7.01, 1.12, 27.32], [-4.61, 3.69, 27.81], [-5.84, 0.31, 28.47], [-8.02, 1.9, 28.57], [-5.15, 3.83, 53.49], [-8.96, 3.83, 52.83], [-7.01, 1.38, 52.26], [-2.39, 3.81, 51.68], [-3.95, 1.37, 51.1], [-0.44, 1.38, 50.14], [-6.37, 3.83, 49.75], [-2.73, 3.83, 48.69], [-4.44, 1.38, 48.05], [-9.08, 3.84, 47.81], [-7.43, 1.38, 47.11], [-1.77, 1.36, 46.09], [-5.09, 3.84, 45.75], [-8.75, 3.82, 44.73], [-7.09, 1.37, 44.02], [-2.42, 3.82, 43.79], [-4.11, 1.37, 43.09], [-0.45, 1.39, 42.07], [-6.4, 3.82, 41.72], [-2.74, 3.84, 40.7], [-4.44, 1.38, 40.01], [-9.08, 3.84, 39.76], [-7.43, 1.38, 39.06], [-1.77, 1.36, 38.05], [-5.09, 3.84, 37.7], [-8.75, 3.82, 36.68], [-7.09, 1.37, 35.98], [-2.42, 3.82, 35.74], [-4.16, 1.38, 35.12], [-0.45, 1.38, 33.96], [-6.48, 3.79, 33.51], [-2.98, 3.87, 32.73], [-4.53, 1.42, 32.22], [0.16, 3.89, 31.41], [-6.99, 1.22, 30.53], [-1.89, 1.5, 30.36]], "largest_force_eV_per_A": 0.025}, "run_times": ["structure search with the learned potential PET-MAD and D3 (132 atoms): 419 s on 16 vCPUs (AMD EPYC).", "r²SCAN+rVV10 potentials and edges of a bulk crystal in our DFT code, 2 runs (12 atoms): 11 to 16 s each on 16 vCPUs (AMD EPYC, Intel Xeon).", "HSE06 band edges of a bulk crystal in our DFT code, 2 runs (12 atoms): 9 s each on 16 vCPUs (AMD EPYC).", "r²SCAN+rVV10 relaxation of a slab in our DFT code, 3 runs (36 to 132 atoms): 32 to 356 s each on 16 vCPUs (AMD EPYC, Intel Xeon).", "r²SCAN+rVV10 single point of a slab in our DFT code, 3 runs (36 to 132 atoms): 14 to 92 s each on 16 vCPUs (AMD EPYC)."]}